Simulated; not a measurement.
{"series": "Local modes of F_i–H_i(0) across hosts", "what_changes": "the host", "about": "These values are gathered from the members' own records, and the series may have further members that aren't given here. A pair of members is compared in the methods that have both. The methods disagree on it if two put it in opposite orders, each by more than any stated margin, and it's otherwise too close to tell if one is within that margin. Signs are counted likewise. A percentage is null where the mean size is within the margin. Agreement between methods doesn't show that they're right.", "quantities": [{"quantity": "the harmonic wavenumber of the highest local vibrational mode of the defect's light atoms and their neighbours, in cm⁻¹", "methods_and_checks": ["Plane-wave PAW DFT in VASP, by finite displacements, in cells of 64 to 224 sites. Each method relaxes the defect itself, on one fixed lattice. A mode counts as local only outside the host's phonon bands, so a defect with none may still vibrate faster than one whose mode lies in a gap between them. Another method's value is for the mode that is highest in r²SCAN, though it may not be that method's own highest. It's r²SCAN's value times their ratio, which may be from a smaller cell or fewer k-points. A small v is a vacancy. For modes of H, r²SCAN passed a check against 43 measured lines, mostly stretches, in Si, Ge, III–V and II–VI compounds and oxides. Taking the anharmonic fundamental where one is given, it was 3.3% off on average and 12% at worst, and its changes between defects in one host were 15% off, with the right sign in all 61 that were over 3%. Ten of those stretches have only a harmonic value, which was 5% too high on average. With the same anharmonic shifts, HSE06 was about 4% off (mostly too high), PBEsol 6% (mostly too low) and RPBE 3%."], "members": [{"member": "SiGe, ordered as zinc blende (the real alloy is random)", "note": "In r²SCAN it lies 378% above the host's phonon bands. The light atom with the largest share is H (99%), which is nearest to Ge at 1.58 Å and Si at 1.74 Å.", "r²SCAN": 1986.0, "HSE06": 1997.0, "PBEsol": 1932.0, "RPBE": 1952.0}, {"member": "bixbyite In₂O₃", "note": "In r²SCAN it lies 450% above the host's phonon bands. The light atom with the largest share is H (94%), which is nearest to O at 0.98 Å.", "r²SCAN": 3456.0, "HSE06": 3543.0, "PBEsol": 3260.0, "RPBE": 3368.0}, {"member": "crystalline InGaZnO₄, with Ga and Zn ordered in rows", "note": "In r²SCAN it lies 420% above the host's phonon bands. The light atom with the largest share is H (94%), which is nearest to O at 0.97 Å.", "r²SCAN": 3629.0, "HSE06": 3718.0, "PBEsol": 3422.0, "RPBE": 3485.0}, {"member": "fluorite CaF₂", "note": "In r²SCAN it lies 496% above the host's phonon bands. The light atom with the largest share is H (94%), which is nearest to F at 0.99 Å and Ca at 2.43 Å.", "r²SCAN": 2619.0, "HSE06": 2688.0, "PBEsol": 2420.0, "RPBE": 2531.0}, {"member": "germanium", "note": "In r²SCAN it lies 594% above the host's phonon bands. The light atom with the largest share is H (99%), which is nearest to Ge at 1.56 Å and Ge at 1.80 Å. Its form may be metastable in r²SCAN.", "r²SCAN": 2060.0, "HSE06": 2086.0, "PBEsol": 1988.0, "RPBE": 2024.0}, {"member": "monoclinic HfO₂", "note": "In r²SCAN it lies 339% above the host's phonon bands. The light atom with the largest share is H (94%), which is nearest to O at 0.97 Å and Hf at 2.41 Å.", "r²SCAN": 3598.0, "HSE06": 3670.0, "PBEsol": 3358.0, "RPBE": 3520.0}, {"member": "monoclinic ZrO₂", "note": "In r²SCAN it lies 347% above the host's phonon bands. The light atom with the largest share is H (94%), which is nearest to O at 0.97 Å and Zr at 2.43 Å. Its form may be metastable in r²SCAN.", "r²SCAN": 3603.0, "HSE06": 3670.0, "PBEsol": 3360.0, "RPBE": 3529.0}, {"member": "silicon", "note": "In r²SCAN it lies 276% above the host's phonon bands. The light atom with the largest share is H (97%), which is nearest to Si at 1.52 Å.", "r²SCAN": 1952.0, "HSE06": 1947.0, "PBEsol": 1796.0, "RPBE": 1866.0}, {"member": "wurtzite GaN", "note": "In r²SCAN it lies 379% above the host's phonon bands. The light atom with the largest share is H (94%), which is nearest to N at 1.01 Å.", "r²SCAN": 3555.0, "HSE06": 3636.0, "PBEsol": 3430.0, "RPBE": 3482.0}, {"member": "α-quartz SiO₂", "note": "In r²SCAN it lies 199% above the host's phonon bands. The light atom with the largest share is H (94%), which is nearest to O at 0.97 Å.", "r²SCAN": 3670.0, "HSE06": 3724.0, "PBEsol": 3411.0, "RPBE": 3588.0}], "agreement": {"margin": 10.0, "all methods": {"on_each_member's_sign": {"agree": 10, "disagree": 0}, "on_each_pair's_order": {"agree": 37, "disagree": 6, "too_close_to_tell": 2}}, "HSE06 against r²SCAN": {"on_each_member's_sign": {"agree": 10, "disagree": 0}, "on_each_pair's_order": {"agree": 43, "disagree": 0, "too_close_to_tell": 2}, "mean_difference": 55.1, "mean_absolute_difference_as_percent_of_the_mean_size": 1.9, "mean_absolute_difference_in_changes_between_members_as_percent_of_their_mean_size": 4.5}, "PBEsol against r²SCAN": {"on_each_member's_sign": {"agree": 10, "disagree": 0}, "on_each_pair's_order": {"agree": 39, "disagree": 4, "too_close_to_tell": 2}, "mean_difference": -175.0, "mean_absolute_difference_as_percent_of_the_mean_size": 5.8, "mean_absolute_difference_in_changes_between_members_as_percent_of_their_mean_size": 10.0}, "RPBE against r²SCAN": {"on_each_member's_sign": {"agree": 10, "disagree": 0}, "on_each_pair's_order": {"agree": 41, "disagree": 2, "too_close_to_tell": 2}, "mean_difference": -78.3, "mean_absolute_difference_as_percent_of_the_mean_size": 2.6, "mean_absolute_difference_in_changes_between_members_as_percent_of_their_mean_size": 3.9}}}]}